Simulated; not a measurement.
{"formula": "LaScGa", "space_group": "Pnma", "property": "a calculation that gave no result", "of": {"calculation": "the spins' linear response", "settings": {"transition": "Néel", "functional": "r2SCAN"}}, "method": {"name": "the spins' linear response, for the crystal as relaxed in r²SCAN", "program": "dft"}, "caution": "The crystal's structure or ground state is in some doubt; see the notes after the results.", "structure": {"cell": {"a": 8.091, "b": 4.644, "c": 8.345}, "sites": [["La", "4c", 0.0196, 0.25, 0.1655], ["Sc", "4c", 0.1426, 0.25, 0.5705], ["Ga", "4c", 0.2948, 0.25, 0.8849]], "relaxed_in": "r²SCAN", "starting_structure": "a guess, made by putting other elements into another crystal's structure, and relaxing or resizing it with learned potentials"}, "ground_state": {"method": "r²SCAN", "program": "dft", "energy_above_hull_meV_per_atom": 0, "magnetic_order": "antiferromagnetic"}, "notes_on_the_results": {"notes": ["The calculation in r²SCAN gave no ordering temperature. The response couldn't be completed, as happens where a moment dies on the finer mesh or the state is unstable, so there are no values.", "The remaining notes are on the crystal's structure and ground state.", "DFT often gives a metal weak moments that the real one lacks, so this one's may not be real."]}, "run_times": {"this_calculation": ["r²SCAN single point (12 atoms, 54 k-points, spin-polarised, light settings): 45 s on 4 vCPUs (Intel Xeon).", "r²SCAN single point with exchange couplings, stopped by an error (12 atoms, 324 k-points, spin-polarised): 4.9 min on 16 vCPUs (AMD EPYC).", "Together these used 81 vCPU-minutes."]}}